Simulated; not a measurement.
{"series": "Pairs of a vacancy of N with a defect on a site of N in wurtzite GaN, at the charge +1", "what_changes": "the partner", "about": "These values are gathered from the members' own records, and the series may have further members that aren't given here. A pair of members is compared in the methods that have both. The methods disagree on it if two put it in opposite orders, each by more than any stated margin, and it's otherwise too close to tell if one is within that margin. Signs are counted likewise. A percentage is null where the mean size is within the margin. Agreement between methods doesn't show that they're right.", "quantities": [{"quantity": "the relaxation volume with the Fermi level tied to the conduction band's edge, in Å³", "methods_and_checks": ["Plane-wave PAW DFT, from supercells' stresses, with each method on its own lattice. Against measurements, and as a share of their mean size, HSE06 missed the volumes of 12 dopants in Si, Ge, GaAs and diamond by 20% on average, the pressure shifts of 16 levels in Si, Ge, GaAs and InP by 19%, and the traceless dipoles of 6 defects in Si and diamond by 26%, with every clear sign right. Most of those levels' shifts are largely the band's own. No other host was checked, and so no oxide or nitride."], "members": [{"member": "As on a site of N", "HSE06": 22.4, "DD-r²SCAN": 21.9, "r²SCAN": 22.0}, {"member": "O on a site of N", "HSE06": 5.4, "DD-r²SCAN": 4.9, "r²SCAN": 4.9}, {"member": "P on a site of N", "HSE06": 19.5, "DD-r²SCAN": 19.1, "r²SCAN": 19.0}, {"member": "S on a site of N", "HSE06": 17.3, "DD-r²SCAN": 16.9, "r²SCAN": 16.9}], "agreement": {"margin": 0.7, "all methods": {"on_each_member's_sign": {"agree": 4, "disagree": 0}, "on_each_pair's_order": {"agree": 6, "disagree": 0}}, "DD-r²SCAN against HSE06": {"on_each_member's_sign": {"agree": 4, "disagree": 0}, "on_each_pair's_order": {"agree": 6, "disagree": 0}, "mean_difference": -0.45, "mean_absolute_difference_as_percent_of_the_mean_size": 2.8, "mean_absolute_difference_in_changes_between_members_as_percent_of_their_mean_size": 0.8}, "r²SCAN against HSE06": {"on_each_member's_sign": {"agree": 4, "disagree": 0}, "on_each_pair's_order": {"agree": 6, "disagree": 0}, "mean_difference": -0.45, "mean_absolute_difference_as_percent_of_the_mean_size": 2.8, "mean_absolute_difference_in_changes_between_members_as_percent_of_their_mean_size": 0.8}}}]}